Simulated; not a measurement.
{"property": "segregation of a dopant, solute or vacancy to a planar fault", "host": "Zr", "host_structure": "hcp", "fault": "I2 stacking fault on (0 0 0 1)", "guest": "a vacancy of Zr", "series": ["Guests on sites of Zr at the I2 stacking fault on (0 0 0 1) in hcp Zr"], "definition": "A segregation energy is that of the cell with the guest at a site, less that with it at the reference, 11.6 Å from the fault's middle. A negative one means that the fault binds the guest.", "method": "r²SCAN, with plane waves and PAW, in a fixed periodic cell of 120 sites, in which the faults lie 26 Å apart and the guest 11.2 Å from its images. The learned potential PET-MAD, which knows no charge, relaxed 12 starts, with the guest or its neighbours pushed off each site. r²SCAN relaxed every atom, from each ideal site, keeping each start's symmetry. The plane waves faded out smoothly about a cutoff of 300 eV, with Gaussian smearing of 0.2 eV, and energies are taken to zero width. It was relaxed on 3×3×1 k-points, and its energy is on 6×6×2. The DFT code's search for lower electronic states ran on each final structure, on the coarser mesh, and included magnetic ones. PBEsol and RPBE repeated the main sites as single points on r²SCAN's structures, at 300 and 300 eV. The structures were scaled by 0.986 for PBEsol and 1.007 for RPBE, which brings the pure host to that functional's own volume. There is no spin–orbit coupling, and no vibration or temperature. Neighbours are listed out to 3.89 Å, or to 1.22 times the nearest one's distance if that is more.", "known_errors": "These segregation energies haven't been checked against measurements. Wider or longer cells, or denser k-meshes, moved the energies of ten substitutional solutes in nonmagnetic elemental metals by 0.005 eV (5%) on average, and at most by 0.02. Larger cells weren't tried in compounds. A search with three times the starts and no symmetry changed one of 13 cases drawn at random, none of them an interstitial, by over 0.01 eV. That was Ni in TiN, by 0.06, which can leave its site in several directions. A metal's expansion is an estimate, corrected by the finer mesh's stress and a guessed stiffness, and can differ by 0.05 Å from its relaxed structure's.", "segregation_energy_on_the_site_nearest_the_fault's_middle_eV": {"r2SCAN": 0.051, "PBEsol": 0.102, "RPBE": 0.037}, "agreement": "The methods agree on the sign. They span 0.065, or 103% of their mean size.", "lowest_site_near_the_fault": {"height_ang": -3.88, "segregation_energy_eV": {"r2SCAN": -0.075, "PBEsol": -0.04, "RPBE": -0.057}}, "sites": [{"height_ang": -1.29, "segregation_energy_eV": {"r2SCAN": 0.051, "PBEsol": 0.102, "RPBE": 0.037}, "r2SCAN": {"without_the_guest": {"stacking": "cubic", "neighbours_ang": "6 Zr at 3.195, 6 Zr at 3.245"}, "neighbours_ang": "2 Zr at 3.197, 3 Zr at 3.207, 1 Zr at 3.214, 2 Zr at 3.255, 2 Zr at 3.270, 2 Zr at 3.275", "segregation_on_the_coarser_mesh_eV": -0.014}}, {"height_ang": -3.88, "segregation_energy_eV": {"r2SCAN": -0.075, "PBEsol": -0.04, "RPBE": -0.057}, "r2SCAN": {"without_the_guest": {"stacking": "hexagonal", "neighbours_ang": "6 Zr at 3.195, 6 Zr at 3.245"}, "neighbours_ang": "1 Zr at 3.138, 2 Zr at 3.146, 3 Zr at 3.160, 2 Zr at 3.253, 4 Zr at 3.264", "segregation_on_the_coarser_mesh_eV": -0.122}}, {"height_ang": -9.04, "segregation_energy_eV": {"r2SCAN": 0.008}, "r2SCAN": {"without_the_guest": {"stacking": "hexagonal", "neighbours_ang": "6 Zr at 3.185, 6 Zr at 3.245"}, "neighbours_ang": "1 Zr at 3.132, 2 Zr at 3.141, 3 Zr at 3.148, 4 Zr at 3.236, 2 Zr at 3.240", "segregation_on_the_coarser_mesh_eV": -0.002}}, {"height_ang": -11.62, "role": "the reference", "stands_at_eV": 0.0, "r2SCAN": {"without_the_guest": {"stacking": "hexagonal", "neighbours_ang": "6 Zr at 3.187, 6 Zr at 3.245"}, "neighbours_ang": "5 Zr at 3.143, 1 Zr at 3.146, 6 Zr at 3.237"}}], "relaxation_volume_at_the_reference_from_the_cell's_pressure_r2SCAN_ang3": -9.7, "clean_fault_r2SCAN": {"energy_mJ_per_m2": 286, "expansion_along_the_normal_ang": 0.04, "volume_for_each_site_ang3": 23.54}, "perfect_crystal_r2SCAN": {"space_group": "P6_3/mmc (194)", "unstrained_cell_to_which_the_indices_refer": {"a_ang": 3.245, "b_ang": 3.245, "c_ang": 5.155, "alpha": 90.0, "beta": 90.0, "gamma": 120.0}, "bulk_modulus_at_fixed_shape_and_sites_GPa": 95}, "structures_r2SCAN": {"about": "The atoms are those nearest the guest, in Å from it, with z along the fault's normal.", "cell_ang": [[9.734, -5.62, 0.0], [0.0, 11.24, 0.0], [-1.622, -0.937, 25.819]], "at_a_height_of_-1.29_ang": ["Zr 0.005 -1.878 2.586", "Zr -1.624 0.944 2.586", "Zr 1.623 -0.944 -2.599", "Zr -0.006 1.878 -2.599", "Zr -1.634 -0.943 -2.596", "Zr 1.642 0.948 2.595", "Zr 1.617 2.825 0.010", "Zr 3.255 -0.012 0.010", "Zr 1.633 -2.833 0.006", "Zr -1.637 2.831 0.006", "Zr -1.649 -2.830 0.006", "Zr -3.275 -0.013 0.006", "Zr 3.229 1.864 -2.598", "Zr -0.005 -3.739 -2.600", "Zr -3.241 1.865 -2.600", "Zr -3.268 -1.887 2.586", "Zr 3.279 -1.885 2.585", "Zr 0.007 3.783 2.585", "Zr -0.003 -0.001 -5.095", "Zr -1.609 -0.929 5.136", "Zr 1.620 -0.930 5.138", "Zr 0.004 1.868 5.138", "Zr 4.844 -0.921 -2.569", "Zr 1.624 4.656 -2.569", "Zr -1.616 -4.653 2.585", "Zr -4.838 0.928 2.585", "Zr 3.215 -3.747 -2.569", "Zr -1.637 4.658 -2.569", "Zr 1.630 -4.653 2.587", "Zr -3.215 3.738 2.587"], "at_the_reference": ["Zr -1.621 -0.936 -2.522", "Zr 0.000 1.873 -2.525", "Zr 1.621 -0.938 2.526", "Zr 1.622 -0.937 -2.525", "Zr -0.002 1.873 2.526", "Zr -1.625 -0.939 2.525", "Zr 1.655 2.780 -0.002", "Zr 3.235 0.043 -0.002", "Zr -1.658 2.779 -0.001", "Zr 1.578 -2.826 -0.001", "Zr -1.582 -2.827 -0.002", "Zr -3.239 0.042 -0.002", "Zr 3.237 1.869 2.586", "Zr 3.239 1.870 -2.585", "Zr -3.240 1.870 -2.585", "Zr 0.000 -3.742 -2.585", "Zr -3.241 1.869 2.586", "Zr -0.002 -3.742 2.586", "Zr -0.005 -0.003 5.030", "Zr 0.000 0.000 -5.037", "Zr 1.629 4.656 -2.565", "Zr 3.218 -3.741 -2.565", "Zr 4.847 -0.918 -2.565", "Zr -1.630 4.657 -2.565", "Zr 3.217 -3.742 2.568", "Zr -1.632 4.656 2.568", "Zr -4.851 -0.920 2.567", "Zr -3.221 -3.741 2.567", "Zr -0.002 5.604 -0.002", "Zr 4.852 -2.804 -0.002"]}, "run_times": ["r²SCAN relaxation of the perfect crystal, in the DFT code (2 atoms): 15 s on 8 vCPUs (AMD EPYC).", "r²SCAN relaxation of a fault, with single points of it and of the perfect crystal, in the DFT code (10 atoms): 122 s on 16 vCPUs (AMD EPYC).", "a search of a guest's sites and forms on the learned potential PET-MAD (120 atoms): 37 s on 16 vCPUs (AMD EPYC).", "r²SCAN runs of the wide cell without a guest, in the DFT code, 2 runs (120 atoms): 202 to 317 s each on 16 vCPUs (AMD EPYC 9755, Intel Xeon).", "r²SCAN relaxation and single point of a guest at one site, in the DFT code, 4 runs (119 atoms): 976 to 1,589 s each on 16 vCPUs (AMD EPYC, Intel Xeon, Intel Xeon 6975P-C).", "PBEsol search for the perfect crystal's volume, in the DFT code (2 atoms): 27 s on 8 vCPUs (Intel Xeon).", "PBEsol single points on r²SCAN's structures, in the DFT code, 3 runs (119 atoms): 505 to 633 s each on 16 vCPUs (Intel Xeon).", "RPBE search for the perfect crystal's volume, in the DFT code (2 atoms): 25 s on 8 vCPUs (Intel Xeon).", "RPBE single points on r²SCAN's structures, in the DFT code, 3 runs (119 atoms): 464 to 1,617 s each on 16 vCPUs (AMD EPYC, Intel Xeon)."]}